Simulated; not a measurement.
{"film": "amorphous In–Ga–Zn oxide (In:Ga:Zn = 2:3:1)", "defect": "a doubly ionised oxygen vacancy", "series": "Oxygen vacancies in whole cells of amorphous In–Ga–Zn oxides, from film to film", "method": "Plane-wave PAW DFT in our DFT code, at the one k-point (¼, ¼, ¼) and at the film's own fixed lattice. r²SCAN found the structures, with the middle of a smooth cutoff at 330 eV in the searches and then at 540 eV. HSE06, DD-PBE0 and HISS are single points at those structures, at 510 eV. DD-PBE0 has 1/ε∞ = 0.282 of exact exchange, by the film's calculated ε∞, and HISS is a double range-separated hybrid. An even number of electrons was relaxed without spin, and then tested for a lower magnetic state in r²SCAN, but not in the hybrids. \"HSE06, relaxed\" has each structure converged again in HSE06. The search alone was at the k-point (½, ½, ½). A site is named by the metals about its O in the perfect film. A vacancy's site is the O's place that is left over when all O are matched to those by the least movement. The vacancy was relaxed at every O, and again with each near O halfway into it. Further starts came from a learned potential, which relaxed nine hard shakes at every O, and annealed the 16 lowest sites for 16 ps at up to 900 K. The neutral vacancy was relaxed at every O and about the lowest ionised forms, with metals drawn together, but had no anneal of its own, which may raise the level. A neutral form counts only if it keeps its electrons, though one that gives them to the conduction band may lie lower. A minimum or a hop wasn't kept if its atoms that move over 0.5 Å (16 or more, for a neutral form) form a chain across the cell, and so join their own images. A glass can relax for good when it's disturbed. So at low or limiting minima the defect was undone and the film relaxed, and any gain of over 0.05 eV was added back there, and at each minimum that is nearer to that film than to the first. That test can miss a gain, so a low site may still owe some of its depth to one. It can also find a gain that a form hadn't taken, which puts that form too high. A vacancy's O was put back in its own place and in other holes, 24 of them for the lowest sites. Hops between those minima were then tried in rounds, the likeliest to carry the flow first, by nudged elastic bands, and each saddle was converged and relaxed down both sides. It gets the lesser of their gains, and lies no lower than either. A converged elastic band also joins its own ends, at its top, and a low one that failed to was run longer, with twice the images. A band can step over a narrow saddle or a gain, or pass through a minimum or a hop that spans the cell, and so may join its ends too low. A minimum's chain across the cell was counted from the first film. But once the search had ended, up to two refused minima of charge +2 were tested further, if they lay over 0.05 eV under the lowest and had no chain as counted from a film that had relaxed for good. Each was kept if it stayed that low after more tests for a gain, and also after allowing for its change against plain vacancies in a cell four times as large. A gain that those tests found was also added back at any kept minimum that is nearer to its film than to every earlier one. The long-range barrier is the top of the lowest way that was found from a site to its own periodic image, over the cell's lowest site, without the zero-point energy. The diffusivity D is that of one defect in equilibrium on the whole periodic network, as the mean of three axes. The search aims at the lowest way in any direction, so D is often that of one channel, which repeats from cell to cell. Rates are from harmonic transition-state theory with quantum modes and no thermal expansion, times Skodje and Truhlar's tunnelling factor for a parabolic barrier. A prefactor is one saddle's rate divided by exp(−barrier/kT), so it includes the zero-point energy, which the barrier leaves out. Every method's rate has r²SCAN's prefactor, in which any other mode within 15 cm⁻¹ of zero counts as 15. The modes are the whole cell's, at the search's settings. A site's share of the time includes its vibrations' free energy, and a rate from the lowest site counts only for that site's share. Only the sites and saddles that matter most were converged at 540 eV, and have their own hybrids and modes. The rest keep the search's energies, moved as those moved on average, though a hybrid can reorder them by a few tenths of an eV. A linear fit of ours, of the hybrids' energies to interatomic distances, then picked any further minima of charge +2 that a hybrid might put under the lowest, and up to three of those were converged too. One was passed over if it lay in another relaxed film, or if its own or a neighbour's undoing showed a gain in r²SCAN, or by that fit one of over half its depth in a hybrid. No value is the fit's. It also picked saddles to converge, where their assumed heights made a hybrid's way across seem too low or too high. A step's free energy is never taken as lower than that of either end. Where unconverged minima more than halved D in that way, the weightiest were converged too. A missed hop would make D too low, and a missed deeper site too high. A real film also has rarer and deeper sites than one cell, and other defects that trap, so fewer defects should move more slowly there. A formation energy has the Fermi level at the same method's conduction edge, with the atoms at rest, counts O from ½O₂ and H from ½H₂, and has Kumagai and Oba's correction for a charge's images, as the mean over the cell's converged structures at that charge. The level is the Fermi level at which the lowest forms that were found at the two charges tie, wherever they lie in the cell. It's counted from that edge, so one in the gap is negative. D is the vacancy's, as the net flow of O that it carries, and not a tracer's. D at the edge is for the Fermi level at the conduction edge, if the ionised vacancy freely becomes the cell's lowest neutral one, which is assumed not to move. That one's hops would raise it, and a lower neutral form would lower it. It leaves out the charge +1, and the change in vibrations between those two. In, Ga and Zn count as bonded to O within 2.65, 2.35 and 2.5 Å, and to H within 2.45, 2.2 and 2.25. A bond to O is broken or made if it passes that by 0.15 Å on both sides.", "film's_making": "The film is modelled by 8 cubic, periodic and stoichiometric cells of 174 atoms, with no surface and no hydrogen of their own. A learned potential cooled each from a melt, at 10 K/ps from 1,900 to 700 K, at no pressure. r²SCAN relaxed the cells to zero pressure, though a cube keeps a shear stress of about 1 GPa, and aged them: it put a vacancy (neutral, and +2) or a proton at each O, or a hydride beside each metal atom, relaxed, undid that and relaxed again, and kept any form that was over 0.04 eV lower with no O–O or metal–metal bond. A wider search can still find lower ones. A sputtered or ALD film isn't made so, and its structure may differ.", "known_errors": "An ionised vacancy's change fills much of so small a cell, so one cell's figures are rough. In six cells of different compositions, r²SCAN's search went on with more starts at every O, about 65% more hops and a longer anneal at 1,000 K. That found a lower way across in three, by 0.10 to 0.32 eV, and moved the barrier by 0.13 eV (root mean square; 9%) and D at 300 °C by 0.9 of a decade. In 12 cells the lowest site and the two weightiest saddles were converged again in a cell eight times as large, in r²SCAN at the lower cutoff and with no new search. The heights of 19 saddles moved by 0.27 eV (root mean square; 19% of the mean barrier), and by up to 0.8, while 5 didn't converge. None of those cells was of lowered density. A minimum that is nearer to several relaxed films than to the first takes the greatest of their gains, which may be too much. At the search's own sites every method takes r²SCAN's gain, which the lowest has in about a third of the cells. Some of a site's depth in a hybrid may be a gain of the film's that r²SCAN lacks. The remaining tests were of single hops in such films. At the full cutoff and with opposite finite differences, 12 hops' r²SCAN prefactors moved by 0.08 of a decade (root mean square; 20%), but the harmonic approximation itself wasn't tested. At the same structures, 31 r²SCAN barriers differed in VASP by 0.05 eV (root mean square; 6%). Against the RPA at the same structures, 36 barriers of defects with H were on average 12% lower in r²SCAN, and 7 to 8% in HSE06 and DD-PBE0, while HISS's scattered by 12%. For 24 of bare vacancies, the root mean square difference was 5% in HSE06 and DD-PBE0, 10% in r²SCAN and 14% in HISS.", "lab_check": "We found no measured barrier or rate that is known to be this defect's, so these values are unchecked. Models of films' anneals and transistors' drift that were built on like calculations have missed their tests against measurements.", "cell": {"name": "cell 6", "atoms": "In24 Ga36 Zn12 O102", "side_Å": 13.13, "film's_density_g/cm³": 5.81, "defects_per_cm³": "4e+20"}, "search": "767 relaxations and 630 tried hops gave 631 minima and 375 saddles that were kept. Of those, 11 sites and 11 tops were converged at 540 eV and kept, which in r²SCAN at 300 °C have 97% of the defect's time and 88% of the resistance. The main ones are given.", "lowest_sites": [{"site": "O 112 (InGa2)", "film's_change": {"furthest_move": "Ga by 1.06 Å", "move_over_0.5_Å": "2 Ga and 2 O", "bonds_broken": "2 Ga–O", "bonds_made": "3 Ga–O and 1 Zn–O"}, "over_the_lowest_eV": {"r²SCAN": 0.0, "HSE06": 0.0, "DD-PBE0": 0.0, "HISS": 0.0, "HSE06, relaxed": 0.0}, "share_of_the_defect's_time_in_r²SCAN": {"100 °C": "35%", "400 °C": "14%"}}, {"site": "O 112 (InGa2)", "film's_change": {"furthest_move": "Ga by 1.08 Å", "move_over_0.5_Å": "3 Ga, 1 Zn and 2 O", "bonds_broken": "1 In–O, 3 Ga–O and 1 Zn–O", "bonds_made": "1 In–O, 3 Ga–O and 2 Zn–O"}, "over_the_lowest_eV": {"r²SCAN": 0.08, "HSE06": 0.15, "DD-PBE0": 0.18, "HISS": 0.31, "HSE06, relaxed": 0.14}, "share_of_the_defect's_time_in_r²SCAN": {"100 °C": "29%", "400 °C": "24%"}}, {"site": "O 112 (InGa2)", "film's_change": {"furthest_move": "O by 1.74 Å", "move_over_0.5_Å": "7 O and 3 Ga", "bonds_broken": "2 In–O and 2 Ga–O", "bonds_made": "3 In–O and 3 Ga–O"}, "over_the_lowest_eV": {"r²SCAN": 0.11, "HSE06": 0.16, "DD-PBE0": 0.19, "HISS": 0.25, "HSE06, relaxed": 0.16}, "share_of_the_defect's_time_in_r²SCAN": {"100 °C": "20%", "400 °C": "30%"}}], "lowest_way_across_in_r²SCAN": {"steps": 13, "sites": "O 149 (In3Ga), O 142 (In3Zn), O 159 (In2GaZn), O 161 (InGa2), O 133 (InGa2), O 91 (InGa2), O 149 (In3Ga)"}, "limiting_steps": [{"step": "O moves into the vacancy", "top": "a saddle", "sites": ["InGaZn2", "In2Zn2"], "O_moves_Å": 2.6, "film's_change": {"furthest_move": "O by 2.60 Å", "move_over_0.5_Å": "4 O, 1 Zn and 2 In", "bonds_broken": "2 In–O, 2 Ga–O and 1 Zn–O", "bonds_made": "2 In–O, 1 Ga–O and 3 Zn–O"}, "moving_O's_metals": "Zn at 1.85 Å (3 O), In at 2.10 Å (6 O), Zn at 2.37 Å (4 O)", "atoms_within_3.5_Å_of_the_moving_O_xyz": "O 0.00 0.00 0.00; Zn 1.28 1.30 0.30; In -0.89 -1.78 0.67; Zn -1.24 0.78 1.86; Ga -0.75 -0.36 -2.26; O -2.10 -1.20 -1.24; O -1.96 2.09 0.51; O -2.51 -0.63 1.44; Zn -0.89 2.69 -1.02; O 1.07 -0.12 -2.84; O -1.50 1.33 -2.41; O 1.14 2.79 -0.94; In -3.14 0.57 -0.38; Zn 2.67 -0.85 -1.76; O -0.33 -1.55 2.95; O 2.98 1.11 1.09; O 0.57 -3.27 0.69", "imaginary_wavenumber_cm⁻¹": 147, "over_the_lowest_site_eV": {"r²SCAN": 2.05, "HSE06": 1.96, "DD-PBE0": 1.95, "HISS": 1.91, "HSE06, relaxed": 1.97}, "prefactor_from_r²SCAN's_lowest_site_THz": {"100 °C": 160.0, "200 °C": 180.0, "300 °C": 200.0, "400 °C": 200.0}, "share_of_the_network's_resistance_in_r²SCAN": {"100 °C": "20%", "400 °C": "31%"}}, {"step": "O moves into the vacancy", "top": "a saddle", "sites": ["In2Ga", "In3Ga"], "O_moves_Å": 2.4, "film's_change": {"furthest_move": "O by 2.40 Å", "move_over_0.5_Å": "2 O, 2 Ga, 1 Zn and 2 In", "bonds_broken": "1 In–O, 3 Ga–O and 1 Zn–O", "bonds_made": "2 In–O and 3 Ga–O"}, "moving_O's_metals": "Ga at 1.87 Å (4 O), In at 2.11 Å (6 O), In at 2.18 Å (5 O)", "atoms_within_3.5_Å_of_the_moving_O_xyz": "O 0.00 0.00 0.00; Ga -1.28 -0.29 1.33; In 1.31 1.45 0.81; In -0.45 -0.87 -1.95; Ga -1.56 1.86 -0.93; O -2.18 0.18 -1.49; O -0.57 0.97 2.52; O -0.44 2.71 0.51; O -0.21 -2.84 -0.96; O 1.32 -2.32 1.46; O 0.87 0.48 -2.93; O 2.20 2.06 -1.01; O -1.50 -1.93 2.10; O -3.14 -0.15 1.27; O 2.41 0.62 2.36", "imaginary_wavenumber_cm⁻¹": 60, "over_the_lowest_site_eV": {"r²SCAN": 1.94, "HSE06": 1.84, "DD-PBE0": 1.81, "HISS": 1.77, "HSE06, relaxed": 1.84}, "prefactor_from_r²SCAN's_lowest_site_THz": {"100 °C": 13.0, "200 °C": 16.0, "300 °C": 18.0, "400 °C": 19.0}, "share_of_the_network's_resistance_in_r²SCAN": {"100 °C": "26%", "400 °C": "9%"}, "notes": ["Here or in a minimum beside it the film itself has relaxed for good, for which 0.05 eV, from the search, was added to every method's energy."]}, {"step": "the film rearranges about the defect", "top": "a saddle", "sites": ["In2Ga", "In3Ga"], "O_moves_Å": 1.41, "film's_change": {"furthest_move": "O by 1.46 Å", "move_over_0.5_Å": "3 O, 1 Ga and 1 Zn", "bonds_broken": "2 Ga–O and 1 Zn–O", "bonds_made": "1 In–O and 1 Ga–O"}, "moving_O's_metals": "Ga at 1.86 Å (4 O), In at 2.11 Å (6 O), In at 2.16 Å (5 O)", "atoms_within_3.5_Å_of_the_moving_O_xyz": "O 0.00 0.00 0.00; Ga -1.33 -0.22 1.28; In 1.23 1.52 0.79; In -0.40 -0.82 -1.96; O -2.18 0.15 -1.56; Ga -1.69 1.89 -1.06; O -0.63 1.06 2.46; O -0.54 2.75 0.39; O -0.26 -2.80 -1.00; O 1.31 -2.27 1.43; O 0.90 0.52 -2.95; O -1.52 -1.86 2.06; O 2.10 2.16 -1.03; O 2.34 0.70 2.35; O -3.21 -0.09 1.28; Ga 1.32 -3.21 -0.11", "imaginary_wavenumber_cm⁻¹": 52, "over_the_lowest_site_eV": {"r²SCAN": 2.03, "HSE06": 2.03, "DD-PBE0": 2.05, "HISS": 2.16, "HSE06, relaxed": 2.03}, "prefactor_from_r²SCAN's_lowest_site_THz": {"100 °C": 160.0, "200 °C": 150.0, "300 °C": 150.0, "400 °C": 150.0}, "share_of_the_network's_resistance_in_r²SCAN": {"100 °C": "19%", "400 °C": "15%"}}, {"step": "O moves into the vacancy", "top": "a saddle", "sites": ["InGa2", "In3Ga"], "O_moves_Å": 1.97, "film's_change": {"furthest_move": "O by 2.13 Å", "move_over_0.5_Å": "7 O, 1 Ga and 1 In", "bonds_broken": "4 In–O and 4 Ga–O", "bonds_made": "5 In–O and 1 Ga–O"}, "moving_O's_metals": "In at 2.08 Å (5 O), In at 2.08 Å (6 O), In at 2.20 Å (6 O)", "atoms_within_3.5_Å_of_the_moving_O_xyz": "O 0.00 0.00 0.00; In -0.17 -1.96 0.66; In -0.30 -0.38 -2.02; In -0.10 1.86 1.16; O -1.86 0.80 1.88; O 1.84 -0.30 -2.12; O -2.31 -1.04 -1.30; O 1.37 2.42 -0.63; O -1.57 2.36 -0.38; Ga 2.54 0.98 -0.96; In -2.85 0.62 0.08; O 0.83 0.58 2.78; O 0.52 -2.57 -1.42; O 1.54 -1.98 1.71; O -1.27 -1.78 2.46; O -0.77 1.42 -3.08; Ga -0.74 -0.28 3.39", "imaginary_wavenumber_cm⁻¹": 66, "over_the_lowest_site_eV": {"r²SCAN": 1.91, "HSE06": 1.68, "DD-PBE0": 1.64, "HISS": 1.46, "HSE06, relaxed": 1.67}, "prefactor_from_r²SCAN's_lowest_site_THz": {"100 °C": 3.4, "200 °C": 4.8, "300 °C": 5.9, "400 °C": 6.6}, "share_of_the_network's_resistance_in_r²SCAN": {"100 °C": "18%", "400 °C": "7%"}, "sets_the_barrier_in": ["r²SCAN"], "notes": ["Here or in a minimum beside it the film itself has relaxed for good, for which 0.05 eV, from the search, was added to every method's energy."]}, {"step": "the film rearranges about the defect", "top": "a saddle", "sites": ["InGa2"], "O_moves_Å": 0.54, "film's_change": {"furthest_move": "Ga by 0.56 Å", "move_over_0.5_Å": "1 Ga and 1 O", "bonds_broken": "1 Ga–O", "bonds_made": "1 In–O and 2 Ga–O"}, "moving_O's_metals": "Ga at 1.97 Å (5 O), In at 2.15 Å (5 O), In at 2.37 Å (6 O)", "atoms_within_3.5_Å_of_the_moving_O_xyz": "O 0.00 0.00 0.00; Ga -0.33 -1.94 0.02; In 1.84 -0.15 -1.11; In -1.74 0.28 -1.58; Ga 0.36 -0.17 2.34; O 1.39 -2.18 -0.62; O -2.02 -1.67 -0.75; O -0.21 -1.97 1.97; O -2.30 1.71 0.02; O -0.09 1.59 2.43; In -0.43 2.78 0.84; O 2.74 1.71 -0.64; O -0.71 1.69 -2.76; O 1.30 -0.52 -3.05; O 2.20 -0.05 2.61", "imaginary_wavenumber_cm⁻¹": 92, "over_the_lowest_site_eV": {"r²SCAN": 1.88, "HSE06": 1.74, "DD-PBE0": 1.73, "HISS": 1.68, "HSE06, relaxed": 1.74}, "prefactor_from_r²SCAN's_lowest_site_THz": {"100 °C": 41.0, "200 °C": 49.0, "300 °C": 54.0, "400 °C": 58.0}, "share_of_the_network's_resistance_in_r²SCAN": {"100 °C": "0%", "400 °C": "0%"}, "sets_the_barrier_in": ["HSE06", "DD-PBE0", "HISS", "HSE06, relaxed"], "notes": ["Here or in a minimum beside it the film itself has relaxed for good, for which 0.05 eV, from the search, was added to every method's energy."]}], "long-range_barrier_eV": {"r²SCAN": 1.91, "HSE06": 1.74, "DD-PBE0": 1.73, "HISS": 1.68, "HSE06, relaxed": 1.74}, "its_range_across_methods": {"eV": 0.23, "percent_of_their_mean": 13}, "that_barrier_plus_the_lowest_site's_formation_energy_eV": {"r²SCAN": 3.77, "HSE06": 3.9, "DD-PBE0": 4.79, "HISS": 4.9, "HSE06, relaxed": 3.95}, "plainly_relaxed_vacancies_over_the_lowest_site_in_r²SCAN_eV": {"least": 0.13, "median": 2.03}, "level_(+2/0)_between_the_lowest_forms,_from_the_conduction_edge_eV": {"r²SCAN": 0.41, "HSE06": 0.16, "DD-PBE0": -0.27, "HISS": -0.23, "HSE06, relaxed": 0.12}, "diffusivity": {"100 °C": {"log10_of_D_in_cm²/s": {"r²SCAN": -27.2, "HSE06": -24.9, "DD-PBE0": -24.4, "HISS": -23.7, "HSE06, relaxed": -24.8}, "range_in_decades": 3.5, "log10_of_D_at_the_edge": {"r²SCAN": -27.2, "HSE06": -24.9, "DD-PBE0": -31.2, "HISS": -29.5, "HSE06, relaxed": -24.8}}, "200 °C": {"log10_of_D_in_cm²/s": {"r²SCAN": -21.6, "HSE06": -19.9, "DD-PBE0": -19.6, "HISS": -18.8, "HSE06, relaxed": -19.9}, "range_in_decades": 2.8, "log10_of_D_at_the_edge": {"r²SCAN": -21.6, "HSE06": -19.9, "DD-PBE0": -24.8, "HISS": -23.3, "HSE06, relaxed": -19.9}}, "300 °C": {"log10_of_D_in_cm²/s": {"r²SCAN": -18.0, "HSE06": -16.7, "DD-PBE0": -16.4, "HISS": -15.7, "HSE06, relaxed": -16.7}, "range_in_decades": 2.3, "log10_of_D_at_the_edge": {"r²SCAN": -18.0, "HSE06": -16.7, "HSE06, relaxed": -16.7}}, "400 °C": {"log10_of_D_in_cm²/s": {"r²SCAN": -15.4, "HSE06": -14.4, "DD-PBE0": -14.2, "HISS": -13.5, "HSE06, relaxed": -14.4}, "range_in_decades": 1.9, "log10_of_D_at_the_edge": {"r²SCAN": -15.4, "HSE06": -14.4, "DD-PBE0": -17.5, "HISS": -16.5, "HSE06, relaxed": -14.4}}}, "Arrhenius_fit_of_D": {"activation_energy_eV": {"r²SCAN": 1.96, "HSE06": 1.74, "DD-PBE0": 1.69, "HISS": 1.7, "HSE06, relaxed": 1.73}, "log10_of_D0_in_cm²/s": {"r²SCAN": -0.7, "HSE06": -1.4, "DD-PBE0": -1.5, "HISS": -0.8, "HSE06, relaxed": -1.5}}, "notes": ["In the search, the defect was undone at 75 minima of charge +2, and gains of up to 0.49 eV were added back at 234 of all 631.", "Of the minima that held D down, 3 were converged and kept.", "The closing checks raised the way's top by 0.05 eV in r²SCAN, and no other way was tried after that."], "run_times": ["rough r²SCAN relaxations of a search, in our DFT code, 243 runs (174 atoms): 64 to 1,782 s each on 4 vCPUs (AMD EPYC, Intel Xeon).", "rough r²SCAN searches for saddles, from guesses or nudged elastic bands, with their descents, in our DFT code, 576 runs (173 atoms): 122 to 5,790 s each on 4 vCPUs (AMD EPYC, Intel Xeon).", "rough r²SCAN nudged elastic bands with twice the images, and their saddles and descents, in our DFT code, 3 runs (173 atoms): 711 to 1,669 s each on 8 vCPUs (AMD EPYC, Intel Xeon).", "rough r²SCAN relaxations of a search, in our DFT code, 6 runs (174 atoms): 152 to 623 s each on 8 vCPUs (Intel Xeon).", "r²SCAN relaxation and single point, in our DFT code, 11 runs (173 atoms): 202 to 768 s each on 8 vCPUs (AMD EPYC, Intel Xeon).", "single points in HSE06, DD-PBE0, HISS, with the search for lower states, in our DFT code, 13 runs (173 atoms): 691 to 2,988 s each on 16 vCPUs (AMD EPYC, Intel Xeon).", "HSE06 relaxation and single point, in our DFT code, 6 runs (173 atoms): 24 to 33 s each on one H100.", "the whole cell's rough r²SCAN force constants, by finite differences, in our DFT code, 15 runs (173 atoms): 6,618 to 16,435 s each on 4 vCPUs (AMD EPYC, Intel Xeon).", "HSE06 relaxation and single point, in our DFT code, 5 runs (173 atoms): 416 to 1,680 s each on 16 vCPUs (AMD EPYC, Intel Xeon).", "single points in HSE06, DD-PBE0, HISS, with the search for lower states, in our DFT code, 9 runs (173 atoms): 41 to 104 s each on one H100.", "r²SCAN saddle search and single point, in our DFT code, 11 runs (173 atoms): 218 to 876 s each on 8 vCPUs (AMD EPYC, Intel Xeon).", "HSE06 saddle search and single point, in our DFT code, 7 runs (173 atoms): 692 to 11,147 s each on 16 vCPUs (AMD EPYC, Intel Xeon).", "HSE06 saddle search and single point, in our DFT code, 4 runs (173 atoms): 29 to 43 s each on one H100.", "the whole cell's rough r²SCAN force constants, by finite differences, in our DFT code, 7 runs (173 atoms): 139 to 236 s each on one H100.", "the molecule O₂ in each method, in our DFT code (2 atoms): 42 s on one H200."]}